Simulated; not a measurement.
{"series": "Selective deposition: Ru(tmm)(CO)₃ [tricarbonyl(trimethylenemethane)ruthenium] on a layer of each inhibitor on Ru(0001), with a quarter layer of O in hcp hollows (2×2)", "what_changes": "the inhibitor", "about": "These values are gathered from the members' own records, and the series may have further members that aren't given here. A pair of members is compared in the methods that have both. The methods disagree on it if two put it in opposite orders, each by more than any stated margin, and it's otherwise too close to tell if one is within that margin. Signs are counted likewise. A percentage is null where the mean size is within the margin. Agreement between methods doesn't show that they're right.", "quantities": [{"quantity": "the whole precursor's adsorption energy on the full layer, in eV", "methods_and_checks": ["Plane-wave PAW DFT on slabs in the DFT code. Learned potentials proposed the structures, r²SCAN+rVV10 converged them, and any other method is a single point on those. Energies have no zero-point terms. Each member has the fastest of its searched reactions, by transition-state theory at 250 °C and 10 Pa, so the sort can change along the series. A product can fall back until its by-product leaves, or until a further step uses it up, which is assumed to take a second. An H atom that splits off an arriving molecule on a metal is assumed not to return. The layer is one packing in a small periodic cell, on an ideal slab, and a missing molecule repeats in every cell. A real layer has a range of gaps, and boundaries and dirt, and can spread aside to make room. A co-reactant can also change it, as by hydrolysing a silane's remaining ligands. So these numbers don't say whether a real film grows. No barrier in a layer has been checked against a measurement. Forty cases on layers were searched again, from another seed and with twice the effort. In r²SCAN+rVV10, 76 bound states moved by 0.06 eV on average (5% of the binding), and three were lower by 0.2 to 0.9 eV. 126 reactions' tops moved by 0.15 eV (13% of their mean distance from the gas's level): 12 were lower by 0.2 to 1.3 eV, and 14 higher by 0.2 to 1.0. So the fastest rate at 250 °C moved over a hundredfold on 17 of 75 faces. Both searches share their potentials and their rules for sites, and can miss the same path. These are calculated steps on ideal slabs, and no forecast of whether or where a film grows, even where the methods agree. A rule that we built on such steps called 22 of 50 published cases of selective deposition rightly (44%), where always saying “no selectivity” gets 25."], "members": [{"member": "BuSH [butanethiol]", "r²SCAN+rVV10": -0.44, "rev-vdW-DF2": -0.29, "optB88-vdW": -0.52}, {"member": "SiMe₃(NMe₂) [(dimethylamino)trimethylsilane]", "r²SCAN+rVV10": -2.21, "rev-vdW-DF2": -1.53, "optB88-vdW": -1.37}, {"member": "aniline", "r²SCAN+rVV10": -0.54, "rev-vdW-DF2": -0.37, "optB88-vdW": -0.63}], "agreement": {"margin": 0.1, "all methods": {"on_each_member's_sign": {"agree": 3, "disagree": 0}, "on_each_pair's_order": {"agree": 2, "disagree": 0, "too_close_to_tell": 1}}, "rev-vdW-DF2 against r²SCAN+rVV10": {"on_each_member's_sign": {"agree": 3, "disagree": 0}, "on_each_pair's_order": {"agree": 2, "disagree": 0, "too_close_to_tell": 1}, "mean_difference": 0.333, "mean_absolute_difference_as_percent_of_the_mean_size": 31.3, "mean_absolute_difference_in_changes_between_members_as_percent_of_their_mean_size": 29.9}, "optB88-vdW against r²SCAN+rVV10": {"on_each_member's_sign": {"agree": 3, "disagree": 0}, "on_each_pair's_order": {"agree": 2, "disagree": 0, "too_close_to_tell": 1}, "mean_difference": 0.223, "mean_absolute_difference_as_percent_of_the_mean_size": 31.7, "mean_absolute_difference_in_changes_between_members_as_percent_of_their_mean_size": 52.5}}}, {"quantity": "the energy of the fastest reaction's top on the full layer, from the reactants, in eV"}, {"quantity": "the whole precursor's adsorption energy on the layer with one molecule missing, in eV", "methods_and_checks": ["Plane-wave PAW DFT on slabs in the DFT code. Learned potentials proposed the structures, r²SCAN+rVV10 converged them, and any other method is a single point on those. Energies have no zero-point terms. Each member has the fastest of its searched reactions, by transition-state theory at 250 °C and 10 Pa, so the sort can change along the series. A product can fall back until its by-product leaves, or until a further step uses it up, which is assumed to take a second. An H atom that splits off an arriving molecule on a metal is assumed not to return. The layer is one packing in a small periodic cell, on an ideal slab, and a missing molecule repeats in every cell. A real layer has a range of gaps, and boundaries and dirt, and can spread aside to make room. A co-reactant can also change it, as by hydrolysing a silane's remaining ligands. So these numbers don't say whether a real film grows. No barrier in a layer has been checked against a measurement. Forty cases on layers were searched again, from another seed and with twice the effort. In r²SCAN+rVV10, 76 bound states moved by 0.06 eV on average (5% of the binding), and three were lower by 0.2 to 0.9 eV. 126 reactions' tops moved by 0.15 eV (13% of their mean distance from the gas's level): 12 were lower by 0.2 to 1.3 eV, and 14 higher by 0.2 to 1.0. So the fastest rate at 250 °C moved over a hundredfold on 17 of 75 faces. Both searches share their potentials and their rules for sites, and can miss the same path. These are calculated steps on ideal slabs, and no forecast of whether or where a film grows, even where the methods agree. A rule that we built on such steps called 22 of 50 published cases of selective deposition rightly (44%), where always saying “no selectivity” gets 25."], "members": [{"member": "BuSH [butanethiol]", "r²SCAN+rVV10": -0.47, "rev-vdW-DF2": -0.32, "optB88-vdW": -0.53}, {"member": "SiMe₃(NMe₂) [(dimethylamino)trimethylsilane]", "r²SCAN+rVV10": -3.03, "rev-vdW-DF2": -2.52, "optB88-vdW": -2.37}, {"member": "aniline", "r²SCAN+rVV10": -1.03, "rev-vdW-DF2": -0.82, "optB88-vdW": -1.14}], "agreement": {"margin": 0.1, "all methods": {"on_each_member's_sign": {"agree": 3, "disagree": 0}, "on_each_pair's_order": {"agree": 3, "disagree": 0}}, "rev-vdW-DF2 against r²SCAN+rVV10": {"on_each_member's_sign": {"agree": 3, "disagree": 0}, "on_each_pair's_order": {"agree": 3, "disagree": 0}, "mean_difference": 0.29, "mean_absolute_difference_as_percent_of_the_mean_size": 19.2, "mean_absolute_difference_in_changes_between_members_as_percent_of_their_mean_size": 14.1}, "optB88-vdW against r²SCAN+rVV10": {"on_each_member's_sign": {"agree": 3, "disagree": 0}, "on_each_pair's_order": {"agree": 3, "disagree": 0}, "mean_difference": 0.163, "mean_absolute_difference_as_percent_of_the_mean_size": 18.3, "mean_absolute_difference_in_changes_between_members_as_percent_of_their_mean_size": 30.1}}}, {"quantity": "the energy of the fastest reaction's top on the layer with one molecule missing, from the reactants, in eV"}]}